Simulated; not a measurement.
{"title": "Ordered monolayers of R–OH (R = octadecyl) on bare Cu(111)", "method": "Plane-wave PAW DFT in VASP 6.6.1, at 0 K with no vibrations. rev-vdW-DF2 relaxed the structures, and r²SCAN+rVV10, optB88-vdW and BEEF-vdW are single points on those. The three vdW-DFs use VASP's recommended PAW datasets at 500 eV, and r²SCAN+rVV10 harder ones at 600 eV. The single points have real-space projectors, a dipole correction and on a metal a finer mesh of k-points than the relaxations. Smearing is Gaussian, of 0.15 eV on a metal and otherwise 0.03, and energies are extrapolated to none. At each density, rigid molecules with extended chains were packed from random starts, the learned potential PET-MAD-S with D3 relaxed and varied the best of those, and DFT relaxed the lowest few. The free molecule is the lowest of up to four conformers, with its chain extended.", "known_errors": "This kind of calculation missed our marks against measured monolayers, each of which was compared at its measured density, or else at the one with the lowest energy per molecule. For 33 layers the change of work function was off by 0.5 to 0.6 eV (69 to 87%, by the functional), mostly too negative, which is about as poor as guessing one value. Only 8 of those were measured from a clean face, and there rev-vdW-DF2 was off by 0.4 eV (56%). The tilts of 22 were off by 23° (109%), mostly too large. The thicknesses of 13 were off by 18%, and the densities of 18 by 19%, both mostly too small. The energies are unchecked. A second, harder search of 55 random layers found a packing over 0.1 eV lower for 3 of them, by up to 0.3 eV (16%). It moved their changes of work function, which depend strongly on the packing, by about 0.14 eV (12%) on average, and by up to 1.6 eV. Finer k-points moved 16 layers' energies by at most 0.02 eV (0.3% on average). The layer is a perfect crystal with at most three molecules in its cell, on a flat face. So small a cell can space the heads unevenly, which overstates a layer's crowding. A real layer has disordered chains, domains and pinholes, and may rebuild the face, as thiolates do on Cu, Ag and Au by binding adatoms. The search started from the stated form of the head, with acidic protons free to move, so another form may be lower. No barrier to forming the layer, or to its falling apart, was calculated. The energies leave out the entropy that a gas loses on binding, and any solvent, so they don't by themselves say which density forms. ", "face": {"name": "bare Cu(111)", "made": "The slab was cut from the bulk crystal, with 4 atomic layers. The lowest 2 are held at the bulk's places. It keeps the lattice constants of r²SCAN+rVV10, and was relaxed again in each layer's own cell."}, "molecule": {"formula": "C₁₈H₃₈O", "smiles": "OCCCCCCCCCCCCCCCCCC", "R": "octadecyl"}, "equation": "R–OH → RO* + ½ H₂", "notation": "* marks what is on the face, and a negative energy is downhill from the clean face and the gas. A tilt is from the face's normal, and the thickness runs from the clean face's highest atom to each molecule's highest, both other than H, and is averaged over the cell's molecules. The change of work function is that of the vacuum level over the face, against that under the slab.", "layers": [{"molecules_per_nm²": 5.21, "area_per_molecule_Å²": 19.2, "molecules_in_the_cell": 2, "k_points": "5×10", "energy_of_the_equation_per_molecule_eV": {"rev-vdW-DF2": -1.54, "r²SCAN+rVV10": -1.79, "optB88-vdW": -2.23, "BEEF-vdW": -0.74}, "energy_per_area_in_rev-vdW-DF2_eV_per_nm²": -8.0, "change_of_work_function_eV": {"rev-vdW-DF2": -1.47, "r²SCAN+rVV10": -1.51, "optB88-vdW": -1.46, "BEEF-vdW": -1.31}, "work_function_of_the_clean_slab_eV": {"rev-vdW-DF2": 5.07, "r²SCAN+rVV10": 4.95, "optB88-vdW": 5.11, "BEEF-vdW": 4.99}, "tilt_of_each_tail_degrees": [31, 31], "thickness_Å": 21.3, "gauche_bonds_within_the_cell's_tails": 0, "each_molecule's_bonds_to_the_face_Å": ["O–Cu 2.02, O–Cu 2.06, O–Cu 2.21", "O–Cu 2.03, O–Cu 2.06, O–Cu 2.07"], "packings_relaxed_with_the_potential": 80, "DFT's_other_packings_above_it_eV_per_molecule": [0.01, 0.05]}, {"molecules_per_nm²": 4.55, "area_per_molecule_Å²": 22.0, "molecules_in_the_cell": 1, "k_points": "8×9", "energy_of_the_equation_per_molecule_eV": {"rev-vdW-DF2": -1.68, "r²SCAN+rVV10": -1.89, "optB88-vdW": -2.35, "BEEF-vdW": -1.06}, "energy_per_area_in_rev-vdW-DF2_eV_per_nm²": -7.7, "change_of_work_function_eV": {"rev-vdW-DF2": -1.64, "r²SCAN+rVV10": -1.67, "optB88-vdW": -1.6, "BEEF-vdW": -1.5}, "work_function_of_the_clean_slab_eV": {"rev-vdW-DF2": 5.07, "r²SCAN+rVV10": 4.94, "optB88-vdW": 5.08, "BEEF-vdW": 4.98}, "tilt_of_each_tail_degrees": [38], "thickness_Å": 19.5, "gauche_bonds_within_the_cell's_tails": 0, "each_molecule's_bonds_to_the_face_Å": ["O–Cu 2.03, O–Cu 2.04, O–Cu 2.05"], "packings_relaxed_with_the_potential": 60, "DFT's_other_packings_above_it_eV_per_molecule": [0.04, 0.05]}, {"molecules_per_nm²": 3.64, "area_per_molecule_Å²": 27.4, "molecules_in_the_cell": 1, "k_points": "7×10", "energy_of_the_equation_per_molecule_eV": {"rev-vdW-DF2": -1.68, "r²SCAN+rVV10": -1.88, "optB88-vdW": -2.3, "BEEF-vdW": -1.28}, "energy_per_area_in_rev-vdW-DF2_eV_per_nm²": -6.1, "change_of_work_function_eV": {"rev-vdW-DF2": -1.51, "r²SCAN+rVV10": -1.55, "optB88-vdW": -1.5, "BEEF-vdW": -1.38}, "work_function_of_the_clean_slab_eV": {"rev-vdW-DF2": 5.07, "r²SCAN+rVV10": 4.95, "optB88-vdW": 5.08, "BEEF-vdW": 4.99}, "tilt_of_each_tail_degrees": [48], "thickness_Å": 17.1, "gauche_bonds_within_the_cell's_tails": 0, "each_molecule's_bonds_to_the_face_Å": ["O–Cu 2.03, O–Cu 2.03, O–Cu 2.06"], "packings_relaxed_with_the_potential": 56, "DFT's_other_packings_above_it_eV_per_molecule": [0.01, 0.25]}], "between_the_densities": {"molecules_per_nm²_with_the_lowest_energy_per_molecule": {"rev-vdW-DF2": 4.55, "r²SCAN+rVV10": 4.55, "optB88-vdW": 4.55, "BEEF-vdW": 3.64}, "one_density_is_within_0.05_eV_of_the_lowest_in_every_method": true, "energy_of_each_added_molecule_eV": {"from 3.64 to 4.55 per nm²": {"rev-vdW-DF2": -1.7, "r²SCAN+rVV10": -1.9, "optB88-vdW": -2.5, "BEEF-vdW": -0.2}, "from 4.55 to 5.21 per nm²": {"rev-vdW-DF2": -0.6, "r²SCAN+rVV10": -1.0, "optB88-vdW": -1.4, "BEEF-vdW": 1.5}}, "note": "An added molecule's energy is a small difference between two layers, which magnifies their errors several times."}, "structure_of_one_layer": {"molecules_per_nm²": 4.55, "cell_Å": [[-2.518, 4.36, 0.0], [-3.776, -2.18, 0.0], [0.0, 0.0, 48.0]], "atoms_Å": ["Cu -2.52 1.45 1.00 held", "Cu -1.26 0.73 3.06 held", "Cu 0.04 0.02 5.17", "Cu -5.05 1.50 7.27", "Cu -1.26 -0.73 1.00 held", "Cu -2.52 2.91 3.06 held", "Cu -1.24 2.19 5.16", "Cu -3.75 -0.77 7.26", "Cu -3.78 -0.73 1.00 held", "Cu -2.52 -1.45 3.06 held", "Cu -3.76 2.18 5.12", "Cu -2.47 1.48 7.19", "Cu -5.04 1.45 1.00 held", "Cu -3.78 0.73 3.06 held", "Cu -2.50 0.02 5.12", "Cu -1.23 -0.71 7.14", "O 0.06 2.93 8.63", "C 0.32 3.00 10.03", "C 0.08 4.40 10.58", "C 0.57 4.55 12.02", "C 0.31 5.93 12.62", "C 0.90 6.10 14.02", "C 0.59 7.46 14.65", "C 1.25 7.66 16.02", "C 0.90 8.99 16.67", "C 1.59 9.21 18.01", "C 1.24 10.54 18.67", "C 1.94 10.77 20.01", "C 1.59 12.10 20.67", "C 2.29 12.32 22.01", "C 1.94 13.65 22.67", "C 2.63 13.85 24.02", "C 2.30 15.18 24.70", "C 2.96 15.34 26.07", "C 2.64 16.68 26.73", "H 1.38 2.71 10.20", "H -0.32 2.27 10.56", "H 0.61 5.13 9.92", "H -1.00 4.64 10.50", "H 1.66 4.35 12.05", "H 0.10 3.78 12.66", "H 0.72 6.71 11.95", "H -0.79 6.11 12.66", "H 2.00 5.96 13.96", "H 0.53 5.30 14.68", "H 0.93 8.26 13.97", "H -0.50 7.58 14.74", "H 0.95 6.83 16.69", "H 2.35 7.57 15.91", "H -0.19 9.07 16.80", "H 1.18 9.82 15.98", "H 2.69 9.15 17.88", "H 1.33 8.38 18.70", "H 1.50 11.37 17.98", "H 0.14 10.61 18.81", "H 3.04 10.70 19.87", "H 1.68 9.94 20.70", "H 1.85 12.93 19.98", "H 0.50 12.17 20.81", "H 2.03 11.49 22.69", "H 3.39 12.26 21.86", "H 0.85 13.72 22.80", "H 2.22 14.48 22.00", "H 2.34 13.01 24.70", "H 3.72 13.76 23.90", "H 2.61 16.01 24.04", "H 1.20 15.27 24.80", "H 2.63 14.52 26.73", "H 4.05 15.23 25.96", "H 2.97 17.52 26.10", "H 3.15 16.78 27.70", "H 1.56 16.80 26.90"]}, "run_times": ["rev-vdW-DF2 relaxation of a molecule in VASP, with the learned potential PET-MAD-S choosing the steps, 2 runs (57 atoms): 377 to 434 s each on 32 vCPUs (AMD EPYC).", "single points of a molecule in VASP, in rev-vdW-DF2, optB88-vdW, BEEF-vdW (57 atoms): 462 s on 32 vCPUs (AMD EPYC).", "single points of a molecule in VASP, in r²SCAN+rVV10 (57 atoms): 810 s on 32 vCPUs (AMD EPYC).", "rev-vdW-DF2 relaxation of a molecule in VASP, with the learned potential PET-MAD-S choosing the steps (2 atoms): 160 s on 8 vCPUs (AMD EPYC).", "single points of a molecule in VASP, in rev-vdW-DF2, optB88-vdW, BEEF-vdW (2 atoms): 206 s on 8 vCPUs (AMD EPYC).", "single points of a molecule in VASP, in r²SCAN+rVV10 (2 atoms): 183 s on 8 vCPUs (AMD EPYC).", "search over packings with the learned potential PET-MAD-S and D3 (140 atoms): 1,005 s on 32 vCPUs (AMD EPYC).", "rev-vdW-DF2 relaxation in VASP, with the learned potential PET-MAD-S choosing the steps, 9 runs (72 to 140 atoms): 1,485 to 5,140 s each on 32 vCPUs (AMD EPYC, Intel Xeon).", "rev-vdW-DF2 relaxation in VASP, with the learned potential PET-MAD-S choosing the steps, 7 runs (16 to 28 atoms): 794 to 1,694 s each on 16 vCPUs (AMD EPYC, Intel Xeon).", "single points in VASP, in rev-vdW-DF2, optB88-vdW, BEEF-vdW, 4 runs (72 to 140 atoms): 1,941 to 4,331 s each on 32 vCPUs (AMD EPYC).", "single points in VASP, in r²SCAN+rVV10, 6 runs (16 to 140 atoms): 1,141 to 6,808 s each on 32 vCPUs (AMD EPYC).", "single points in VASP, in rev-vdW-DF2, with spin, 3 runs (72 to 140 atoms): 805 to 1,451 s each on 32 vCPUs (AMD EPYC, Intel Xeon).", "single points in VASP, in rev-vdW-DF2, optB88-vdW, BEEF-vdW, 4 runs (16 to 28 atoms): 1,782 to 4,387 s each on 16 vCPUs (AMD EPYC).", "search over packings with the learned potential PET-MAD-S and D3, 2 runs (72 to 76 atoms): 200 to 226 s each on 16 vCPUs (Intel Xeon)."]}